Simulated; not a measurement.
{"material": "P4₂/mnm NiF₂(101) on P-31m PbSb₂O₆(11-20)", "family": "junctions of semiconductors and insulators", "design": {"substrate": "PbSb2O6", "film": "NiF2", "fit": 1}, "method": "One abrupt interface between two stoichiometric slabs in vacuum, at 0 K, with the film strained to the substrate. Indices are on the axes of each space group's standard setting. Each crystal was relaxed beforehand in r²SCAN+rVV10 in VASP. The learned potential PET-MAD ranked its faces and endings, and with D3 chose the arrangement, and but for magnetic metals and some other magnets set the film's thinning and inner displacements and each slab's far face, which DFT holds as they are. r²SCAN+rVV10 in our DFT code (PAW, 480 eV, dipole correction) relaxed up to 6 Å on each side of the interface, and the same atoms of each slab alone, for up to three pairs of endings. The values are those of the pair with the highest work of separation less the cost of its two cuts, which is the potential's less what the bare slabs gain in DFT. Band edges are those of the unstrained bulk crystals in HSE06, plus any spin–orbit shift from r²SCAN in VASP, lined up by the atoms' potentials in each slab's middle, and followed to the interface along any field there.", "check_against_measurements": {"summary": "The valence offsets were compared with published measurements on 103 pairs, whatever face was measured, and the conduction offsets on 40, many of them derived from measured gaps. They were 0.91 and 0.93 eV off (root mean square). Half of the valence offsets were within 0.38 eV, but 19 missed by over 1 eV, and the worst by 3.9 eV. Sorted afterwards, those with a face that is said to be made neutral by a partly filled plane, or with a warning of a field, did no better than predicting no change, and those with a gap of over 6 eV were about 1.2 eV off. The work and the dipole are unchecked. About a fifth of the library was added after this comparison: most of its magnets, ordered alloys and semimetals, every crystal of over 24 atoms, and those with Pr, Nd or a noble gas.", "properties": {"valence offset": {"bar": "missed, with a mean error in a change of 0.92 eV, against a bar of 0.35 and 1.76 for predicting no change", "least_change_taken_as_resolved": "0.95 eV"}, "conduction offset": {"bar": "missed, with a mean error in a change of 0.70 eV, against a bar of 0.35 and 1.42 for predicting no change", "least_change_taken_as_resolved": "0.95 eV"}}}, "warnings": ["HSE06 can miss a magnet's gap by over 1 eV. It makes those of iron(III)'s and chromium(III)'s oxides too wide, and those of manganese(II)'s compounds too narrow.", "Nothing tests how far the two crystals would react in time, or whether this interface could be grown. Other faces, endings or oxygen contents can give very different values."], "caution": "Some of these results are doubtful; see the notes after them.", "substrate": {"formula": "PbSb2O6", "space_group": "P-31m", "lattice_lengths_A": [5.313, 5.313, 5.35], "face": "(11-20)", "cells_in_the_ending": 1, "outer_planes_before_relaxing": "O₂, O at 0.4 Å, PbSb₂ at 1.0 Å, O at 1.6 Å", "on_the_relaxed_bare_face": "each element's outermost atom lies at a depth of 0.0 Å for O, 0.8 Å for Pb and 1.1 Å for Sb", "hse06_gap_eV": 3.21, "r2scan_rvv10_gap_without_spin_orbit_coupling_eV": 2.53, "spin_orbit_coupling_included": true, "bare_ionisation_energy_eV": 7.43, "bare_electron_affinity_eV": 4.22}, "film": {"formula": "NiF2", "space_group": "P4_2/mnm", "lattice_lengths_A": [4.618, 4.618, 3.058], "face": "(101)", "cells_in_the_ending": 1, "outer_planes_before_relaxing": "F₂, Ni₂ at 0.8 Å, F₂ at 1.5 Å, F₂ at 2.5 Å", "on_the_relaxed_bare_face": "each element's outermost atom lies at a depth of 0.0 Å for F and 0.8 Å for Ni", "space_group_note": "The group is that without the spins. The cell was relaxed in a magnetic order of lower symmetry.", "note": "The lattice lengths are the unstrained crystal's, and the bare levels the strained film's.", "hse06_gap_eV": 5.99, "r2scan_rvv10_gap_without_spin_orbit_coupling_eV": 3.04, "spin_orbit_coupling_included": false, "bare_ionisation_energy_eV": 8.85, "bare_electron_affinity_eV": 2.86}, "fit": "2 cells of NiF₂(101) on 1 of PbSb₂O₆(11-20), with [10-1] along [0001], in 49.2 Å² and 159 atoms; the film is strained by −0.4% and −3.4% in the plane and +1.4% along its normal", "values": {"valence_offset_eV": -0.92, "conduction_offset_eV": 1.86, "work_of_separation_J_per_m2": 1.01, "shortest_distance_across_A": 2.0, "interface_dipole_eV": 0.5, "alignment": "straddling (type I), with the lower conduction edge in PbSb₂O₆ and the higher valence edge in PbSb₂O₆"}, "standard_errors": {}, "definitions": {"valence_offset_eV": "The film's valence edge less the substrate's.", "conduction_offset_eV": "The film's conduction edge less the substrate's.", "work_of_separation_J_per_m2": "The energy to part the interface into two relaxed slabs, with the film still strained.", "shortest_distance_across_A": "The shortest distance between an atom of the substrate and one of the film.", "interface_dipole_eV": "How far joining raises the film's levels against the substrate's, from where a common vacuum level puts them."}, "search": ["the learned potential PET-MAD, with D3's dispersion, relaxed 32 placings, and has a work of separation of 0.99 J/m² for this one", "PbSb₂O₆ ends, before relaxing and in one cell of its face, in O₂, O at 0.4 Å, PbSb₂ at 1.0 Å, O at 1.6 Å", "NiF₂ ends, before relaxing and in one cell of its face, in F₂, Ni₂ at 0.8 Å, F₂ at 1.5 Å, F₂ at 2.5 Å", "the potential has no spin, and was given Mg in place of Ni"], "other_endings": [], "bonding": "shortest distance across 2.00 Å (F–Sb, the film's atom first); contacts within 1.17 times their covalent radii and 0.7 Å of both atoms' shortest: F–Sb 2.0 per nm² at 2.00 Å, Ni–O 4.1 per nm² at 2.02–2.04 Å", "magnetism": ["bulk NiF₂ is antiferromagnetic, with 1.7 µB on Ni, which came lowest from 7 collinear starts in VASP's r²SCAN before it was relaxed, by 14 meV for each magnetic atom; longer and non-collinear orders weren't tried, and the real crystal's may differ", "in our DFT code's spheres, which differ from VASP's, its magnetic atoms nearest the interface have 1.6 to 1.7 µB on Ni, against 1.7 µB on Ni at the bare face; inside the slab they have 1.7 µB on Ni", "NiF₂'s cells are counted as magnetic ones, and its slab's moments needn't cancel", "with spins started as in the bulk, the joined cell has 0.0 µB, and its parts 0.0"], "moments_of_the_structures_atoms_bohr_magnetons": [-0.0, -0.0, 0.0, -0.0, 0.0, -0.0, 0.0, 0.0, -0.0, -0.0, -0.0, 0.0, 0.0, -0.0, -0.0, 0.0, -0.0, -0.0, -0.0, -0.0, 0.0, 0.0, -0.0, -0.0, -0.0, 0.0, -0.0, -0.0, -0.0, 0.0, -0.0, -0.0, 0.0, 0.0, -0.0, -0.0, 0.0, 0.0, -0.0, 0.0, 0.0, -0.0, -0.0, 0.0, 0.0, 0.0, -0.0, -0.0, 0.0, -0.0, 0.0, 0.0, 0.0, 0.0, -0.0, 0.0, -0.0, 0.0, -0.0, -0.0, -0.01, 0.02, 0.03, -0.0, 0.0, 1.65, -1.65, -0.03, 0.03, -0.05, 0.05, 1.68, -1.68, -0.04, 0.04, -0.04, 0.04, 1.69, -1.69, -0.04, 0.04, -0.04, 0.04, 1.69, -1.69, -0.04, 0.04, -0.04, 0.04, 1.69, -1.69, -0.04, 0.03, -0.04, 0.04, 1.69, -1.69, -0.04, 0.04, -0.04, 0.03, 1.69, -1.69, -0.04, 0.04, -0.04, 0.01, 1.69, -1.64, -0.0, -0.02, -0.0, 0.0, 1.65, -1.65, -0.03, 0.03, -0.05, 0.05, 1.68, -1.68, -0.04, 0.04, -0.04, 0.04, 1.69, -1.69, -0.04, 0.04, -0.04, 0.04, 1.69, -1.69, -0.04, 0.04, -0.04, 0.04, 1.69, -1.69, -0.04, 0.04, -0.03, 0.04, 1.69, -1.69, -0.03, 0.03, -0.04, 0.04, 1.69, -1.68, -0.04, 0.03, -0.04, 0.05, 1.65, -1.68, -0.0, -0.0], "structure": {"cell_A": [[5.35, 0.0, 0.0], [0.0, 9.203, 0.0], [0.0, 0.0, 53.76]], "symbols": "O O O Pb Sb Sb O O O O O O Pb Sb Sb O O O O O O Pb Sb Sb O O O O O O Pb Sb Sb O O O O O O Pb Sb Sb O O O O O O Pb Sb Sb O O O O O O Pb Sb Sb O O O F F Ni Ni F F F F Ni Ni F F F F Ni Ni F F F F Ni Ni F F F F Ni Ni F F F F Ni Ni F F F F Ni Ni F F F F Ni Ni F F F F Ni Ni F F F F Ni Ni F F F F Ni Ni F F F F Ni Ni F F F F Ni Ni F F F F Ni Ni F F F F Ni Ni F F F F Ni Ni F F", "substrate_atoms": 63, "positions_from_the_learned_potential_A": [[1.79, 1.72, 7.45], [1.78, 7.48, 7.45], [1.3, 4.6, 8.0], [0.47, 9.2, 8.28], [2.43, 6.13, 8.56], [2.43, 3.07, 8.56], [3.71, 4.6, 8.77], [3.76, 7.29, 9.54], [3.76, 1.9, 9.54], [1.49, 6.32, 10.29], [1.49, 2.88, 10.29], [1.62, 9.2, 10.45], [5.28, 4.6, 11.15], [2.7, 1.55, 11.18], [2.7, 7.65, 11.18], [3.78, 9.2, 11.82], [3.8, 2.85, 12.22], [3.8, 6.35, 12.22], [1.57, 1.75, 12.84], [1.57, 7.46, 12.84], [1.57, 4.6, 13.2], [0.0, 9.2, 13.84], [2.68, 6.14, 13.84], [2.68, 3.07, 13.84], [3.78, 4.6, 14.48], [3.78, 7.46, 14.85], [3.78, 1.75, 14.85], [1.57, 6.35, 15.49], [1.57, 2.86, 15.49], [1.57, 9.2, 15.86], [0.0, 4.6, 16.5], [2.68, 1.53, 16.5], [2.68, 7.67, 16.5], [3.78, 9.2, 17.14], [3.78, 2.86, 17.51], [3.78, 6.35, 17.51], [1.57, 1.75, 18.15], [1.57, 7.46, 18.15], [1.57, 4.6, 18.52], [0.0, 9.2, 19.16], [2.68, 6.14, 19.16], [2.68, 3.07, 19.16], [3.78, 4.6, 19.8], [3.78, 7.46, 20.18], [3.77, 1.72, 20.15], [1.59, 6.34, 20.83], [1.59, 2.87, 20.84], [1.56, 0.01, 21.23], [0.01, 4.6, 21.84], [2.7, 1.54, 21.82], [2.68, 7.68, 21.83], [3.8, 0.0, 22.47], [3.92, 2.76, 22.8], [3.82, 6.46, 22.92], [1.7, 1.72, 23.55], [1.52, 7.4, 23.47], [1.65, 4.41, 23.7], [0.02, 0.21, 24.45], [2.56, 5.98, 24.37], [2.93, 2.99, 24.52], [3.91, 4.64, 24.89], [2.16, 6.36, 26.17], [3.91, 1.71, 25.53], [3.16, 2.32, 46.31], [0.48, 1.76, 46.31], [4.29, 5.62, 45.52], [1.62, 3.06, 45.52], [5.35, 4.06, 44.85], [2.67, 4.62, 44.85], [1.52, 2.31, 43.71], [4.2, 1.77, 43.72], [2.61, 5.47, 43.0], [5.28, 3.21, 43.0], [3.7, 4.08, 42.22], [1.03, 4.6, 42.22], [5.22, 2.29, 41.22], [2.55, 1.79, 41.22], [0.98, 5.49, 40.43], [3.66, 3.19, 40.43], [2.09, 4.09, 39.64], [4.77, 4.59, 39.64], [3.59, 2.29, 38.64], [0.92, 1.79, 38.64], [4.7, 5.49, 37.84], [2.03, 3.19, 37.84], [0.46, 4.09, 37.05], [3.14, 4.59, 37.05], [1.96, 2.29, 36.05], [4.64, 1.79, 36.05], [3.07, 5.49, 35.26], [0.4, 3.19, 35.26], [4.18, 4.09, 34.47], [1.5, 4.59, 34.47], [0.33, 2.29, 33.47], [3.01, 1.79, 33.47], [1.44, 5.49, 32.67], [4.12, 3.19, 32.67], [2.52, 4.04, 31.92], [5.2, 4.61, 31.9], [4.09, 2.29, 30.88], [1.39, 1.74, 30.86], [5.16, 5.52, 30.11], [2.51, 3.17, 30.1], [0.92, 4.07, 29.36], [3.53, 4.69, 29.44], [2.43, 2.31, 28.3], [5.11, 1.59, 28.26], [3.49, 0.82, 27.38], [0.7, 3.09, 27.68], [4.52, 4.02, 27.21], [1.58, 3.14, 25.98], [3.16, 6.92, 46.31], [0.48, 6.36, 46.31], [4.29, 1.01, 45.52], [1.62, 7.67, 45.52], [5.35, 8.66, 44.85], [2.67, 0.02, 44.85], [1.52, 6.91, 43.71], [4.2, 6.37, 43.72], [2.61, 0.87, 43.0], [5.28, 7.81, 43.0], [3.7, 8.68, 42.22], [1.03, 0.0, 42.22], [5.22, 6.89, 41.22], [2.55, 6.39, 41.22], [0.98, 0.89, 40.43], [3.66, 7.79, 40.43], [2.09, 8.69, 39.64], [4.77, 9.19, 39.64], [3.59, 6.89, 38.64], [0.92, 6.39, 38.64], [4.7, 0.89, 37.84], [2.03, 7.79, 37.84], [0.46, 8.69, 37.05], [3.14, 9.19, 37.05], [1.96, 6.89, 36.05], [4.64, 6.39, 36.05], [3.07, 0.89, 35.26], [0.4, 7.79, 35.26], [4.18, 8.69, 34.47], [1.5, 9.19, 34.47], [0.33, 6.89, 33.47], [3.01, 6.39, 33.47], [1.44, 0.89, 32.67], [4.12, 7.79, 32.67], [2.55, 8.7, 31.94], [5.22, 9.2, 31.91], [4.08, 6.95, 30.9], [1.38, 6.39, 30.93], [5.13, 0.82, 30.09], [2.46, 7.84, 30.17], [0.88, 8.62, 29.33], [3.52, 0.02, 29.31], [2.5, 6.9, 28.51], [5.2, 6.34, 28.27], [3.54, 5.6, 27.56], [1.01, 7.72, 27.48], [4.67, 8.46, 26.7], [1.88, 0.03, 26.67]], "relaxed_positions_A": [[1.79, 1.72, 7.45], [1.78, 7.48, 7.45], [1.3, 4.6, 8.0], [0.47, 9.2, 8.28], [2.43, 6.13, 8.56], [2.43, 3.07, 8.56], [3.71, 4.6, 8.77], [3.76, 7.29, 9.54], [3.76, 1.9, 9.54], [1.49, 6.32, 10.29], [1.49, 2.88, 10.29], [1.62, 9.2, 10.45], [5.28, 4.6, 11.15], [2.7, 1.55, 11.18], [2.7, 7.65, 11.18], [3.78, 9.2, 11.82], [3.8, 2.85, 12.22], [3.8, 6.35, 12.22], [1.57, 1.75, 12.84], [1.57, 7.46, 12.84], [1.57, 4.6, 13.2], [0.0, 9.2, 13.84], [2.68, 6.14, 13.84], [2.68, 3.07, 13.84], [3.78, 4.6, 14.48], [3.78, 7.46, 14.85], [3.78, 1.75, 14.85], [1.57, 6.35, 15.49], [1.57, 2.86, 15.49], [1.57, 9.2, 15.86], [0.0, 4.6, 16.5], [2.68, 1.53, 16.5], [2.68, 7.67, 16.5], [3.78, 9.2, 17.14], [3.78, 2.86, 17.51], [3.78, 6.35, 17.51], [1.57, 1.75, 18.15], [1.57, 7.46, 18.15], [1.57, 4.6, 18.52], [0.0, 9.2, 19.16], [2.68, 6.14, 19.16], [2.68, 3.07, 19.16], [3.78, 4.6, 19.8], [3.78, 7.46, 20.17], [3.77, 1.72, 20.13], [1.6, 6.32, 20.83], [1.58, 2.85, 20.82], [1.58, -0.01, 21.17], [-0.02, 4.57, 21.84], [2.69, 1.51, 21.79], [2.68, 7.67, 21.82], [3.79, -0.01, 22.46], [3.87, 2.76, 22.77], [3.82, 6.43, 22.9], [1.65, 1.71, 23.47], [1.54, 7.39, 23.46], [1.58, 4.43, 23.72], [0.02, 0.22, 24.49], [2.56, 5.97, 24.36], [2.85, 2.96, 24.48], [3.86, 4.59, 24.84], [2.2, 6.38, 26.18], [3.86, 1.71, 25.5], [3.16, 2.47, 46.36], [0.49, 1.9, 46.36], [4.3, 5.76, 45.57], [1.62, 3.21, 45.56], [5.35, 4.21, 44.89], [2.68, 4.76, 44.9], [1.52, 2.46, 43.76], [4.2, 1.91, 43.76], [2.61, 5.62, 43.05], [5.28, 3.36, 43.05], [3.71, 4.22, 42.26], [1.04, 4.75, 42.26], [5.23, 2.44, 41.27], [2.56, 1.93, 41.27], [0.99, 5.64, 40.48], [3.66, 3.33, 40.48], [2.1, 4.23, 39.69], [4.77, 4.74, 39.68], [3.6, 2.44, 38.68], [0.93, 1.93, 38.68], [4.71, 5.64, 37.89], [2.03, 3.33, 37.89], [0.47, 4.23, 37.1], [3.14, 4.74, 37.1], [1.97, 2.44, 36.1], [4.65, 1.93, 36.1], [3.08, 5.64, 35.31], [0.4, 3.33, 35.31], [4.19, 4.23, 34.51], [1.51, 4.74, 34.51], [0.34, 2.44, 33.51], [3.01, 1.93, 33.51], [1.45, 5.64, 32.72], [4.12, 3.33, 32.72], [2.5, 4.17, 31.93], [5.18, 4.8, 31.95], [4.13, 2.47, 30.89], [1.44, 1.82, 30.85], [5.16, 5.65, 30.14], [2.52, 3.29, 30.11], [0.86, 4.14, 29.43], [3.5, 4.85, 29.41], [2.49, 2.49, 28.25], [5.16, 1.74, 28.2], [3.52, 0.95, 27.34], [0.79, 3.31, 27.65], [4.55, 4.15, 27.12], [1.38, 2.9, 25.83], [3.16, 7.07, 46.36], [0.49, 6.51, 46.36], [4.3, 1.16, 45.57], [1.62, 7.81, 45.56], [5.35, 8.81, 44.89], [2.68, 0.16, 44.9], [1.52, 7.06, 43.76], [4.2, 6.51, 43.76], [2.61, 1.02, 43.05], [5.28, 7.96, 43.05], [3.71, 8.82, 42.26], [1.04, 0.15, 42.26], [5.23, 7.04, 41.27], [2.56, 6.53, 41.27], [0.99, 1.03, 40.48], [3.66, 7.94, 40.48], [2.1, 8.83, 39.69], [4.77, 9.34, 39.68], [3.6, 7.04, 38.68], [0.93, 6.53, 38.68], [4.71, 1.03, 37.89], [2.03, 7.94, 37.89], [0.47, 8.83, 37.1], [3.14, 9.34, 37.1], [1.97, 7.04, 36.1], [4.65, 6.53, 36.1], [3.08, 1.03, 35.31], [0.4, 7.94, 35.31], [4.19, 8.83, 34.51], [1.51, 9.34, 34.51], [0.34, 7.04, 33.51], [3.01, 6.53, 33.51], [1.45, 1.03, 32.72], [4.12, 7.94, 32.72], [2.53, 8.81, 31.96], [5.2, 9.37, 31.91], [4.1, 7.12, 30.9], [1.42, 6.51, 30.93], [5.15, 0.99, 30.07], [2.46, 8.0, 30.17], [0.82, 8.72, 29.29], [3.49, 0.23, 29.28], [2.57, 7.12, 28.45], [5.24, 6.4, 28.27], [3.51, 5.7, 27.57], [1.01, 7.81, 27.45], [4.65, 8.53, 26.71], [1.9, 0.1, 26.6]], "largest_force_eV_per_A": 0.126}, "notes_on_the_results": {"warnings": ["The joined cell has rearranged, moving an atom of O in PbSb₂O₆ by 2.0 Å and an atom of F in NiF₂ by 2.1 Å, and another search could end elsewhere.", "The crystals have begun to react or mix, and the values include that. These atoms have lost at least half of their shortest bonds to their own crystal, and are bonded to the other: 1 F of NiF₂ (from Ni to Sb)."]}, "run_times": ["structure search with the learned potential PET-MAD and D3 (159 atoms): 358 s on 16 vCPUs (Intel Xeon).", "r²SCAN+rVV10 potentials and edges of a bulk crystal in our DFT code, 2 runs (6 to 9 atoms): 5 to 6 s each on 16 vCPUs (AMD EPYC).", "HSE06 band edges of a bulk crystal in our DFT code, 2 runs (6 to 9 atoms): 10 to 16 s each on 16 vCPUs (AMD EPYC, Intel Xeon).", "r²SCAN+rVV10 relaxation of a slab in our DFT code, 3 runs (63 to 159 atoms): 60 to 3,431 s each on 16 vCPUs (AMD EPYC).", "r²SCAN+rVV10 single point of a slab in our DFT code, 3 runs (63 to 159 atoms): 25 to 380 s each on 16 vCPUs (AMD EPYC, Intel Xeon)."]}